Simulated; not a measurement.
{"formula": "Na2IrH2F8", "space_group": "C2/m", "property": "effective masses", "method": {"name": "r²SCAN without spin–orbit coupling or phonons, as the bare bands' conductivity masses, averaged over each edge's carriers at 300 K", "program": "The DFT code and BoltzTraP2 26.3.1"}, "notes": ["A carrier's mass is the harmonic mean over directions.", "The distance to the next band is the least at one k-point, among the states within 0.1 eV of the edge.", "A density-of-states mass is that of one band with both spins which would hold as many carriers.", "Spin–orbit coupling on its heavy atoms can change the masses markedly.", "The moments are held in their order, which a real crystal may have lost at 300 K. Another order, even of nearly the same energy, can halve or double a heavy mass.", "Values are capped at 50 mₑ. A heavier mass is only rough, and the interpolation's noise can make it far too light.", "Coordinates of k are in the reciprocal axes of the conventional cell.", "The remaining notes are on the crystal's structure and ground state.", "With spin–orbit coupling a gap in r²SCAN is usually too narrow, so it needn't be nearer the real one than the gap without.", "The magnetic orders were compared without spin–orbit coupling, which is strong on Ir, and can change which is lowest.", "r²SCAN can choose the wrong magnetic order, or give one to a crystal that really has none."], "caution": "Some of these results are doubtful; see the notes after them.", "structure": {"cell": {"a": 7.352, "b": 8.032, "c": 5.506, "beta": 114.43}, "sites": [["Na", "4g", 0, 0.2643, 0], ["Ir", "2c", 0, 0, 0.5], ["H", "4i", 0.352, 0, 0.2764], ["F", "4i", 0.1438, 0, 0.263], ["F", "4i", 0.4675, 0, 0.2355], ["F", "8j", 0.1643, 0.1693, 0.7367]], "relaxed_in": "r²SCAN", "starting_structure": "a guess, made by putting other elements into another crystal's structure, and relaxing or resizing it with learned potentials"}, "values": {"electron_mass_mₑ": "over 50", "electron_masses_by_direction_mₑ": {"along b": 45, "at 16° from the normal to the ab plane": "over 50", "at 16° from a": "over 50"}, "electron_density_of_states_mass_mₑ": 18, "effective_density_of_conduction_states_at_300_K_per_cm3": 2e+21, "conduction_bottom_at": "zone-boundary point k = (0, 1, 0)", "distance_to_the_next_conduction_band_of_its_spin_eV": 2.71, "distance_to_the_conduction_bottom_of_the_other_spin_eV": 2.3, "hole_mass_mₑ": 19, "hole_masses_by_direction_mₑ": {"at 3° from c": 8.8, "along b": 34, "at 3° from the normal to the bc plane": "over 50"}, "hole_density_of_states_mass_mₑ": 10, "effective_density_of_valence_states_at_300_K_per_cm3": 8.2e+20, "valence_top_at": "zone-boundary point k = (0, 1, 0)", "distance_to_the_next_valence_band_of_its_spin_eV": 0.0, "distance_to_the_valence_top_of_the_other_spin_eV": 0.26}, "ground_state": {"method": "r²SCAN", "program": "dft", "energy_above_hull_meV_per_atom": 0, "magnetic_order": "ferromagnetic", "kind_of_order_is_decided_in_this_method": false}, "notes_on_the_results": {"notes": ["Electrons, whose edge lies at the zone-boundary point k = (0, 1, 0): 44.9 mₑ along b, 52 at 16° from the normal to the ab plane and 2300 at 16° from a, with a harmonic mean of 72. Their density-of-states mass, that of one band with both spins which would hold as many carriers as all their valleys do, is 18.3 mₑ. At the edge's own wavevector, the next band of its spin lies 2.83 eV higher. Among the states within 0.1 eV of the edge, that vertical distance falls to about 2.71 eV. The other spin's edge lies about 2.30 eV higher.", "Holes, whose edge lies at the zone-boundary point k = (0, 1, 0): 8.85 mₑ at 3° from c, 33.7 along b and 54 at 3° from the normal to the bc plane, with a harmonic mean of 18.6. Their density-of-states mass, that of one band with both spins which would hold as many carriers as all their valleys do, is 10.2 mₑ. At the edge's own wavevector, the next band of its spin lies 0.18 eV lower. Among the states within 0.1 eV of the edge, that vertical distance falls to zero. The other spin's edge lies about 0.26 eV lower.", "The gap of these bands, 0.74 eV, is well under HSE06's, 2.36, so their edges may be other states than the real ones, or have other shapes.", "The remaining notes are on the crystal's structure and ground state.", "The magnetic order is undecided, since the lowest states are too close to rank with confidence.", "The gap depends on the order: in r²SCAN and on the same k-points, another state, with opposed spins and no net moment, has a gap that is 0.06 eV wider.", "Without a U, the gap in r²SCAN of a compound with moments on an open d shell can be several times too narrow."], "on_the_method": {"known_error": "We have no test on magnets or on bands as narrow as its electrons' and holes', whose masses depend strongly on the functional, and whose real carriers often hop as small polarons."}}, "run_times": {"this_property": ["r²SCAN single point with band energies, 4 runs (13 atoms, 294 k-points, spin-polarised): from 18 s (bands at 109 k-points) to 39 s (bands at 320 k-points) on 16 vCPUs (Intel Xeon), summing to 99 s.", "BoltzTraP2, band interpolation and Boltzmann transport (13 atoms, 5 bands, 372 irreducible k-points): 6 s on 4 vCPUs (AMD EPYC).", "Together these used 27 vCPU-minutes."]}}